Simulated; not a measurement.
{"material": "R-3m Bi₄Se₃(0001) on R-3m CaCN₂(01-12)", "family": "metals on semiconductors and insulators", "design": {"substrate": "CaCN2", "film": "Bi4Se3", "fit": 1}, "method": "One abrupt interface between two stoichiometric slabs in vacuum, at 0 K, with the film strained to the substrate. Each crystal was relaxed beforehand in r²SCAN+rVV10 in VASP. The learned potential PET-MAD ranked its faces and endings, and with D3 chose the arrangement, and but for a ferromagnet set the film's thinning and inner displacements and each slab's far face, which DFT holds as they are. r²SCAN+rVV10 in our DFT code (PAW, 480 eV, dipole correction) relaxed up to 6 Å on each side of the interface, and the same atoms of each slab alone, for up to three pairs of endings. The values are those of the pair with the highest work of separation less what its two cuts cost in the potential. Band edges are those of the unstrained bulk crystals in HSE06, plus any spin–orbit shift from r²SCAN in VASP, lined up by the atoms' potentials in each slab's middle, and followed to the interface along any field there.", "check_against_measurements": {"summary": "The barriers were compared with published measurements on 249 pairs, whatever face was measured and with a pair's two barriers related by its measured gap, and were 0.45 eV off for electrons and 0.53 for holes (root mean square), with the largest misses on wide gaps. Their differences between two substrates under one metal beat predicting none, though for electrons only narrowly without the gaps of over 5 eV, but those between two metals on one substrate didn't: they were 0.44 eV off against 0.38, though 70% of those measured at 0.2 eV or more had the right sign. The works were compared with those of 62 pairs, mostly from liquid drops on ceramics or glass and then raised by 28% (the median by which the solid metals' calculated surface energies exceed their liquids' measured surface tensions), and were 0.76 J/m² too high on average, most of all on nitrides, SiC and diamond, and their differences were worse than predicting none (1.04 against 0.54 J/m²). The dipole is unchecked. Where two metals' barriers were calculated to differ by 0.65 eV or more, the measured difference was typically a third of that, so a ranking of metals is the calculation's, and may not hold in real contacts. The 25 electron barriers that were calculated at 0.6 eV or less, with 1.5 eV or more for holes, were 0.5 eV too low on average. About a fifth of the library was added after this comparison: most of its magnets, ordered alloys and semimetals, every crystal of over 24 atoms, and those with Pr, Nd or a noble gas. Eleven electron barriers with those metals, seven of them Cr's, were then 0.77 eV off, or 0.43 without Cr on BN, which was 2.2 eV too low. Three more were stopped unfinished.", "properties": {"electron barrier": {"bar": "missed, with an error in a change of substrate of 0.63 eV, against a bar of 0.40 and 1.31 for predicting no change", "least_change_taken_as_resolved": "0.65 eV"}, "hole barrier": {"bar": "missed, with an error in a change of substrate of 0.80 eV, against a bar of 0.40 and 1.71 for predicting no change", "least_change_taken_as_resolved": "0.8 eV"}}, "failed": {"a barrier's change between two metals on one substrate": "an error of 0.44 eV, against a bar of 0.40 and 0.38 for predicting no change", "work of separation": "an error in a change of 1.04 J/m², against a bar of 0.45 and 0.54 for predicting no change"}}, "known_limit": "Against measurements of liquid metals on crystals with a gap, this method's works of separation did worse than predicting no change. They are those of ideal, clean faces, and can be many times the measured ones, above all on diamond, SiC and nitrides. Where a line on other endings gives only their values, their warnings weren't printed. Such an ending may have a field, charge in its bands, next to no gap or rearranged atoms, as about half of those in a test of junctions did. Our DFT code often warns that a k-mesh, which is shifted off Γ, lacks the crystal's symmetry. For 107 bulk crystals with that warning, the HSE06 gaps were within 0.1 eV of VASP's. Its effect on the slabs is untested.", "warnings": ["Nothing tests whether the two crystals would react, or whether this interface could be grown. Other faces, endings or oxygen contents can give very different values."], "substrate": {"formula": "CaCN2", "space_group": "R-3m", "lattice_lengths_A": [3.667, 3.667, 14.834], "face": "(01-12)", "cells_in_the_ending": 1, "outer_planes_before_relaxing": "N, CaC at 0.5 Å, N at 1.0 Å, N at 2.9 Å", "hse06_gap_eV": 4.85, "spin_orbit_coupling_included": false, "bare_ionisation_energy_eV": 5.4, "bare_electron_affinity_eV": 0.55}, "film": {"formula": "Bi4Se3", "space_group": "R-3m", "lattice_lengths_A": [4.275, 4.275, 40.73], "face": "(0001)", "cells_in_the_ending": 1, "outer_planes_before_relaxing": "Se, Bi at 1.5 Å", "bare_work_function_eV": 4.99}, "fit": "5 cells of Bi₄Se₃(0001) on 4 of CaCN₂(01-12), with [10-10] along [2-1-10], in 78.9 Å² and 147 atoms; the film is strained by +0.7% and −0.9% in the plane and +0.5% along its normal", "values": {"electron_barrier_eV": 4.21, "hole_barrier_eV": 0.64, "work_of_separation_J_per_m2": 0.33, "shortest_distance_across_A": 3.15, "interface_dipole_eV": 0.23}, "standard_errors": {"work_of_separation_J_per_m2": 0.01, "electron_barrier_eV": 0.3, "hole_barrier_eV": 0.3, "interface_dipole_eV": 0.02, "shortest_distance_across_A": 0.15}, "definitions": {"electron_barrier_eV": "The substrate's conduction edge less the Fermi level.", "hole_barrier_eV": "The Fermi level less the substrate's valence edge.", "work_of_separation_J_per_m2": "The energy to part the interface into two relaxed slabs, with the film still strained.", "shortest_distance_across_A": "The shortest distance between an atom of the substrate and one of the film.", "interface_dipole_eV": "How far joining raises the film's levels against the substrate's, from where a common vacuum level puts them.", "standard_errors": "Rough allowances for tied endings, a field in a slab or charge in r²SCAN's bands. They aren't statistical, and leave out the method's own error."}, "search": ["the learned potential PET-MAD, with D3's dispersion, relaxed 32 placings of 2 pairs of endings, and has a work of separation of 0.34 J/m² for this one", "CaCN₂ ends, before relaxing and in one cell of its face, in N, CaC at 0.5 Å, N at 1.0 Å, N at 2.9 Å", "Bi₄Se₃ ends, before relaxing and in one cell of its face, in Se, Bi at 1.5 Å"], "other_endings": ["in the same DFT with Bi₄Se₃ ending in Bi, Bi at 1.7 Å, which ranks 0.01 J/m² behind: electron barrier 3.62 eV, hole barrier 1.24 eV, dipole +0.26 eV and work of separation 0.32 J/m²", "another pair of endings ties with the first, in this ranking or in the potential's alone, so its values could have come first"], "bonding": "shortest distance across 3.15 Å (Se–Ca, the film's atom first); contacts within 1.17 times their covalent radii and 0.7 Å of both atoms' shortest: Se–Ca 5.1 per nm² at 3.15–3.42 Å", "structure": {"cell_A": [[-7.334, 0.0, 0.0], [-3.667, -10.758, 0.0], [0.0, 0.0, 46.08]], "symbols": "N Ca C N N Ca C N N Ca C N N Ca C N N Ca C N N Ca C N N Ca C N N Ca C N N Ca C N N Ca C N N Ca C N N Ca C N N Ca C N N Ca C N N Ca C N N Ca C N N Ca C N N Ca C N N Ca C N N Ca C N N Ca C N N Ca C N N Ca C N N Ca C N N Ca C N N Ca C N N Ca C N N Ca C N Bi Bi Se Bi Se Bi Se Bi Bi Se Bi Se Bi Se Bi Bi Se Bi Se Bi Se Bi Bi Se Bi Se Bi Se Bi Bi Se Bi Se Bi Se", "substrate_atoms": 112, "positions_from_the_learned_potential_A": [[-5.5, -3.7, 7.08], [-7.33, -2.23, 7.52], [-5.5, -4.86, 7.44], [-5.5, -0.65, 7.83], [-7.33, -2.41, 9.92], [-5.5, -0.86, 10.34], [-7.33, -3.55, 10.38], [-3.67, -4.68, 10.84], [-5.5, -1.18, 12.8], [-7.33, -5.0, 13.28], [-5.5, -2.31, 13.28], [-5.5, -3.44, 13.77], [-7.33, -5.31, 15.72], [-5.5, -3.75, 16.2], [-7.33, -1.06, 16.2], [-3.67, -2.19, 16.68], [-5.5, -4.06, 18.64], [-7.33, -2.5, 19.12], [-5.5, -5.19, 19.12], [-5.5, -0.94, 19.6], [-7.34, -2.82, 21.55], [-5.5, -1.27, 22.07], [-7.34, -3.95, 22.02], [-3.67, -5.09, 22.51], [-5.49, -1.48, 24.55], [-7.34, -5.28, 24.89], [-5.49, -2.66, 24.94], [-5.49, -3.82, 25.31], [-1.83, -3.7, 7.08], [-3.66, -2.23, 7.52], [-1.83, -4.86, 7.44], [-1.83, -0.65, 7.83], [-3.67, -2.41, 9.92], [-1.83, -0.86, 10.34], [-3.67, -3.55, 10.38], [-7.33, -4.68, 10.84], [-1.83, -1.18, 12.8], [-3.67, -5.0, 13.28], [-1.83, -2.31, 13.28], [-1.83, -3.44, 13.77], [-3.67, -5.31, 15.72], [-1.83, -3.75, 16.2], [-3.67, -1.06, 16.2], [-7.33, -2.19, 16.68], [-1.83, -4.06, 18.64], [-3.67, -2.5, 19.12], [-1.83, -5.19, 19.12], [-1.83, -0.94, 19.6], [-3.67, -2.83, 21.56], [-1.84, -1.27, 22.07], [-3.67, -3.96, 22.03], [-7.34, -5.09, 22.48], [-1.85, -1.48, 24.55], [-3.67, -5.32, 24.93], [-1.85, -2.66, 24.94], [-1.85, -3.82, 25.31], [-5.5, -9.08, 7.08], [-7.33, -7.61, 7.52], [-5.5, -10.24, 7.44], [-5.5, -6.03, 7.83], [-7.33, -7.79, 9.92], [-5.5, -6.23, 10.34], [-7.33, -8.93, 10.38], [-3.67, -10.06, 10.84], [-5.5, -6.56, 12.8], [-7.33, -10.38, 13.28], [-5.5, -7.69, 13.28], [-5.5, -8.82, 13.77], [-7.33, -10.69, 15.72], [-5.5, -9.13, 16.2], [-7.33, -6.44, 16.2], [-3.67, -7.57, 16.68], [-5.5, -9.44, 18.64], [-7.33, -7.88, 19.12], [-5.5, -10.57, 19.12], [-5.5, -6.32, 19.6], [-7.34, -8.2, 21.56], [-5.5, -6.65, 22.06], [-7.34, -9.33, 22.03], [-3.67, -10.47, 22.48], [-5.51, -6.85, 24.55], [-7.33, -10.67, 24.92], [-5.49, -8.03, 24.92], [-5.47, -9.2, 25.28], [-9.17, -9.08, 7.08], [-3.66, -7.61, 7.52], [-9.16, -10.24, 7.44], [-9.16, -6.03, 7.83], [-3.67, -7.79, 9.92], [-9.17, -6.23, 10.34], [-3.67, -8.93, 10.38], [-7.33, -10.06, 10.84], [-9.17, -6.56, 12.8], [-3.67, -10.38, 13.28], [-9.17, -7.69, 13.28], [-9.17, -8.82, 13.77], [-3.67, -10.69, 15.72], [-9.17, -9.13, 16.2], [-3.67, -6.44, 16.2], [-7.33, -7.57, 16.68], [-9.17, -9.44, 18.64], [-3.67, -7.88, 19.12], [-9.17, -10.57, 19.12], [-9.17, -6.32, 19.6], [-3.67, -8.2, 21.56], [-9.17, -6.65, 22.06], [-3.67, -9.34, 22.02], [-7.33, -10.46, 22.5], [-9.16, -6.86, 24.55], [-3.66, -10.69, 24.89], [-9.18, -8.03, 24.93], [-9.19, -9.2, 25.29], [-7.25, -9.09, 39.01], [-2.38, -4.79, 37.25], [-8.52, -6.94, 34.64], [-7.31, -9.09, 33.14], [-6.09, -6.94, 31.29], [-8.61, -6.97, 29.45], [-7.36, -9.13, 27.97], [-7.25, -0.49, 39.01], [-6.04, -6.94, 37.25], [-4.85, -9.09, 34.64], [-7.31, -0.49, 33.14], [-9.78, -9.09, 31.35], [-4.93, -9.09, 29.37], [-7.35, -0.53, 27.97], [-7.25, -4.79, 39.01], [-2.38, -0.49, 37.25], [-1.18, -2.64, 34.64], [-7.31, -4.79, 33.14], [-6.1, -2.65, 31.34], [-1.28, -2.64, 29.41], [-7.36, -4.86, 28.01], [-3.58, -2.64, 39.01], [-9.71, -9.09, 37.25], [-4.85, -0.48, 34.64], [-3.65, -2.64, 33.14], [-2.41, -0.46, 31.29], [-4.89, -0.49, 29.47], [-3.68, -2.57, 27.94], [-3.58, -6.94, 39.01], [-6.04, -2.64, 37.25], [-4.85, -4.79, 34.64], [-3.65, -6.94, 33.14], [-2.43, -4.8, 31.31], [-4.9, -4.78, 29.42], [-3.68, -6.88, 27.91]], "relaxed_positions_A": [[-5.5, -3.7, 7.08], [-7.33, -2.23, 7.52], [-5.5, -4.86, 7.44], [-5.5, -0.65, 7.83], [-7.33, -2.41, 9.92], [-5.5, -0.86, 10.34], [-7.33, -3.55, 10.38], [-3.67, -4.68, 10.84], [-5.5, -1.18, 12.8], [-7.33, -5.0, 13.28], [-5.5, -2.31, 13.28], [-5.5, -3.44, 13.77], [-7.33, -5.31, 15.72], [-5.5, -3.75, 16.2], [-7.33, -1.06, 16.2], [-3.67, -2.19, 16.68], [-5.5, -4.06, 18.64], [-7.33, -2.5, 19.12], [-5.5, -5.19, 19.12], [-5.5, -0.94, 19.6], [-7.33, -2.81, 21.56], [-5.5, -1.26, 22.05], [-7.33, -3.95, 22.0], [-3.67, -5.09, 22.49], [-5.48, -1.46, 24.53], [-7.33, -5.26, 24.86], [-5.49, -2.64, 24.9], [-5.48, -3.81, 25.26], [-1.83, -3.7, 7.08], [-3.66, -2.23, 7.52], [-1.83, -4.86, 7.44], [-1.83, -0.65, 7.83], [-3.67, -2.41, 9.92], [-1.83, -0.86, 10.34], [-3.67, -3.55, 10.38], [-7.33, -4.68, 10.84], [-1.83, -1.18, 12.8], [-3.67, -5.0, 13.28], [-1.83, -2.31, 13.28], [-1.83, -3.44, 13.77], [-3.67, -5.31, 15.72], [-1.83, -3.75, 16.2], [-3.67, -1.06, 16.2], [-7.33, -2.19, 16.68], [-1.83, -4.06, 18.64], [-3.67, -2.5, 19.12], [-1.83, -5.19, 19.12], [-1.83, -0.94, 19.6], [-3.67, -2.82, 21.56], [-1.84, -1.26, 22.04], [-3.67, -3.96, 22.02], [-7.33, -5.09, 22.46], [-1.84, -1.46, 24.53], [-3.67, -5.3, 24.9], [-1.85, -2.64, 24.9], [-1.85, -3.81, 25.26], [-5.5, -9.08, 7.08], [-7.33, -7.61, 7.52], [-5.5, -10.24, 7.44], [-5.5, -6.03, 7.83], [-7.33, -7.79, 9.92], [-5.5, -6.23, 10.34], [-7.33, -8.93, 10.38], [-3.67, -10.06, 10.84], [-5.5, -6.56, 12.8], [-7.33, -10.38, 13.28], [-5.5, -7.69, 13.28], [-5.5, -8.82, 13.77], [-7.33, -10.69, 15.72], [-5.5, -9.13, 16.2], [-7.33, -6.44, 16.2], [-3.67, -7.57, 16.68], [-5.5, -9.44, 18.64], [-7.33, -7.88, 19.12], [-5.5, -10.57, 19.12], [-5.5, -6.32, 19.6], [-7.33, -8.19, 21.56], [-5.5, -6.64, 22.05], [-7.33, -9.33, 22.02], [-3.67, -10.47, 22.46], [-5.51, -6.84, 24.53], [-7.33, -10.65, 24.88], [-5.49, -8.02, 24.89], [-5.48, -9.19, 25.25], [-9.17, -9.08, 7.08], [-3.66, -7.61, 7.52], [-9.16, -10.24, 7.44], [-9.16, -6.03, 7.83], [-3.67, -7.79, 9.92], [-9.17, -6.23, 10.34], [-3.67, -8.93, 10.38], [-7.33, -10.06, 10.84], [-9.17, -6.56, 12.8], [-3.67, -10.38, 13.28], [-9.17, -7.69, 13.28], [-9.17, -8.82, 13.77], [-3.67, -10.69, 15.72], [-9.17, -9.13, 16.2], [-3.67, -6.44, 16.2], [-7.33, -7.57, 16.68], [-9.17, -9.44, 18.64], [-3.67, -7.88, 19.12], [-9.17, -10.57, 19.12], [-9.17, -6.32, 19.6], [-3.67, -8.19, 21.56], [-9.17, -6.64, 22.05], [-3.67, -9.33, 22.01], [-7.33, -10.47, 22.48], [-9.15, -6.84, 24.53], [-3.66, -10.67, 24.86], [-9.17, -8.02, 24.89], [-9.19, -9.19, 25.24], [-7.24, -9.1, 39.02], [-2.37, -4.79, 37.26], [-8.51, -6.94, 34.65], [-7.3, -9.09, 33.15], [-6.09, -6.94, 31.27], [-8.6, -6.96, 29.44], [-7.38, -9.12, 27.94], [-7.24, -0.49, 39.02], [-6.03, -6.95, 37.26], [-4.84, -9.09, 34.65], [-7.3, -0.49, 33.15], [-9.78, -9.1, 31.33], [-4.94, -9.08, 29.35], [-7.35, -0.51, 27.95], [-7.24, -4.79, 39.02], [-2.37, -0.49, 37.26], [-1.18, -2.64, 34.65], [-7.3, -4.79, 33.15], [-6.1, -2.65, 31.31], [-1.29, -2.64, 29.38], [-7.36, -4.85, 27.98], [-3.57, -2.64, 39.02], [-9.7, -9.1, 37.26], [-4.84, -0.49, 34.65], [-3.64, -2.64, 33.15], [-2.41, -0.48, 31.27], [-4.9, -0.49, 29.46], [-3.7, -2.59, 27.91], [-3.57, -6.94, 39.02], [-6.03, -2.64, 37.26], [-4.84, -4.79, 34.65], [-3.64, -6.94, 33.15], [-2.43, -4.79, 31.3], [-4.91, -4.79, 29.4], [-3.68, -6.89, 27.9]], "largest_force_eV_per_A": 0.046}, "run_times": ["structure search with the learned potential PET-MAD and D3 (147 atoms): 418 s on 16 vCPUs (AMD EPYC).", "r²SCAN+rVV10 potentials and edges of a bulk crystal in our DFT code (4 atoms): 5 s on 16 vCPUs (AMD EPYC).", "HSE06 band edges of a bulk crystal in our DFT code (4 atoms): 8 s on 16 vCPUs (Intel Xeon).", "r²SCAN+rVV10 relaxation of a slab in our DFT code, 5 runs (35 to 147 atoms): 18 to 213 s each on 16 vCPUs (AMD EPYC, Intel Xeon).", "r²SCAN+rVV10 single point of a slab in our DFT code, 2 runs (147 atoms): 182 to 213 s each on 60 vCPUs (AMD EPYC).", "r²SCAN+rVV10 single point of a slab in our DFT code, 3 runs (35 to 112 atoms): 34 to 111 s each on 16 vCPUs (AMD EPYC, Intel Xeon)."]}